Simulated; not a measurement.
{"property": "local vibrational modes of a defect", "host": "Hf₀.₅Zr₀.₅O₂ in hafnia's polar orthorhombic form, with Hf and Zr in alternate (001) planes", "formula": "HfZrO4", "defect": "C on a site of O paired with Sr on a site of Hf", "symbol": "C_O–Sr_Hf", "charge": "+4", "space_group_of_the_host": "Pc", "series": ["Local modes of C on a site of O paired with another defect, in Hf₀.₅Zr₀.₅O₂ in hafnia's polar orthorhombic form, with Hf and Zr in alternate (001) planes", "Local modes of C_O–Sr_Hf in Hf₀.₅Zr₀.₅O₂ in hafnia's polar orthorhombic form, with Hf and Zr in alternate (001) planes, by charge", "Local modes of C_O–Sr_Hf(+4) across hosts"], "method": "Every value is calculated by DFT, and not measured, in the plane-wave PAW program VASP 6.6.1, and is in the meta-GGA r²SCAN unless it's under another method's name. The cell has 96 sites, on the lattice of r²SCAN in our DFT code, with one mean-value k-point, a cutoff of 500 eV and the PAW files C_GW_new, Hf_sv_GW, O_GW_new, Sr_sv_GW and Zr_sv_GW. Its charge has a uniform background, and its forces no correction for that. Each run began with a rough one in PBEsol, from neutral atoms, whose mismatch in charge can set off a BRMIX warning there. The form and spin that it starts from were the lowest at this charge in HSE06, in a search of many sites, shapes and spins in our DFT code, on an earlier build, in which this charge is stable for some Fermi levels. That leaves out states whose carrier spreads into the host's bands. Such a search misses a lower form in about 4% of cases. r²SCAN relaxed that start, and moved the light atom (C#1) by ±0.02 Å along three axes. The other force constants began as the perfect supercell's in r²SCAN, with guessed springs for new bonds. Those that a local mode needs were then calculated, by further moves along it, until at least 95% of it lay along calculated moves. That analysis is by our own code. To compare methods, the screened hybrid HSE06 and the GGAs PBEsol and RPBE were each set to relax the defect in that cell, and to move it there along the highest of those modes, up to three (only the highest of a degenerate set), allowing for a small change in their shape. As a check, r²SCAN did the same in a larger cell, of 144 sites. All keep that one lattice. Each method's own would change its values. There is no dispersion term, spin–orbit coupling, temperature or zero-point expansion of the lattice.", "lab_check": "For modes of heavier atoms, r²SCAN passed a check against 45 measured lines in semiconductors, with none in an oxide. It found no mode for one. Its harmonic values of the rest were 2.0% off on average and 9% at worst, and its changes between defects in one host were 8% off, with the right sign in 269 of the 270 that were over 3%. HSE06 was about 2% off, and PBEsol and RPBE 3 to 4% too low. Over both H and heavier atoms, 45 isotope shifts were 4.6% off. Most of the measured lines were read in abstracts, reviews and tables, and no mode in a gap of the host's bands was among them.", "known_error": "In 95 defects in oxides, nitrides and other crystals with wide gaps, a cell of about twice this size changed local modes by 0.5% on average and 2.6% at most, but for one that relaxed otherwise. A 2×2×2 k-mesh changed those of about 120 defects by 0.2% on average and 3% at most. Harder PAW files at 950 eV changed 115 defects' modes by 0.5% on average and 7% at most. Moving every atom changed three defects' by at most 0.2%. A mode near a band's edge can count as local in one cell and not in another, and one can be missed if it's weakly localised, above all in a gap, or if it lies mostly on a displaced neighbour. Under 1,000 cm⁻¹ HSE06's values, which come from its forces, are now and then rough. ", "definitions": "A local mode here lies outside the perfect crystal's phonon bands (over 1% above their top, or in a gap and 2.5% clear of them), and has at least 30% of its kinetic energy on the light atoms and their neighbours. The defect's other atoms may have modes of their own, which are given apart, and only where they were calculated and lie over 2% above the bands. The point group is that of the atoms within about 3 Å of the defect, to 0.05 Å. Modes that it makes degenerate are given as one, at their mean, since the cell's shape and its k-points can split them, and can lower the point group too. Wavenumbers are harmonic unless they're called anharmonic, and are for each element's commonest isotope. Whether a mode shows in infrared absorption or Raman scattering isn't calculated. A light atom's force constants and own wavenumbers are with every other atom held, along its three principal axes, and aren't lines of a spectrum. Its quartiles are those of the wavenumbers among which its kinetic energy along that axis is shared once all atoms move. Inside the host's bands these are rough, since they rest mostly on the perfect crystal's force constants, and are no sharp lines. A small v is a vacancy.", "notes": ["As r²SCAN relaxed it, a distance about the light atoms changed by 0.27 Å, so this may not be the searched form.", "r²SCAN in the larger cell has no values, as by our test it relaxed to another structure, or put the unpaired electrons elsewhere."], "structure_in_r²SCAN": {"shape": "One C lies between the sites, with 3 O at 1.27 to 1.29 Å, 1 Sr at 2.60 Å, 1 Hf at 2.65 Å and 1 Zr at 2.83 Å. One Sr lies 0.92 Å from a 7-fold site of Hf, with 8 O at 2.38 to 2.95 Å and 1 C at 2.60 Å. A 3-fold site of O is empty, 3.73 Å from the C and 1.13 Å from the Sr. Those two atoms are 2.60 Å apart. Of the host's other atoms, these have drawn together: Zr–O from 3.23 to 2.48 Å. Of the host's other atoms, these have drawn apart: Zr–O from 2.26 to 3.38 Å.", "point_group": "C1", "atoms_Å": {"C#1": "0.000 0.000 0.000", "O#2": "-1.162 -0.060 0.500", "O#3": "0.291 0.071 -1.249", "O#4": "1.009 -0.061 0.795", "Sr#5": "-1.067 -2.251 -0.759", "Hf#6": "2.393 1.049 -0.469", "Zr#7": "-0.809 1.133 2.469", "O#8": "1.228 2.595 -1.147", "O#9": "3.836 2.098 -1.366", "O#10": "2.717 1.887 1.375"}, "largest_force_left_eV/Å": 0.008}, "electrons_in_r²SCAN": {"net_spin_μB": 0, "least_gap_within_one_spin_at_the_k_point_eV": 4.24, "energies_of_other_net_spins_above_it_unrelaxed_eV": {"2 μB": 4.33}}, "top_of_the_host's_phonon_bands_in_r²SCAN": "784 cm⁻¹, from the force constants of a perfect cell of 144 sites. Those lack the long-range field of the longest longitudinal optical waves, which may lie higher, or in a gap. Without that field a gap among the optical bands can also close, and a mode in it then isn't listed.", "local_modes": [{"r²SCAN_wavenumber_cm⁻¹": 1544, "degeneracy": 1, "lies": "97% above the host's phonon bands", "motion": "It mainly stretches O#2–C#1.", "shares_of_its_kinetic_energy": {"C#1": 0.73, "O#2": 0.2, "O#3": 0.04, "O#4": 0.03}, "moves_for_a_longest_of_1": {"C#1": "0.91 0.06 -0.41", "O#2": "-0.42 -0.02 0.16", "O#3": "-0.09 -0.02 0.20", "O#4": "-0.15 0.00 -0.07"}, "changes_of_bonds_with_those_moves": {"C#1–O#2": 1.45, "C#1–O#3": -0.82, "C#1–O#4": -0.62, "C#1–Sr#5": 0.31, "C#1–Hf#6": -0.92, "C#1–Zr#7": 0.6}, "isotopes_in_r²SCAN": [{"change": "¹³C in place of ¹²C at C#1", "wavenumber_cm⁻¹": 1500, "shift_cm⁻¹": -43.8}, {"change": "¹⁸O in place of ¹⁶O at O#2", "wavenumber_cm⁻¹": 1527, "shift_cm⁻¹": -16.3}], "by_method_cm⁻¹": {"r²SCAN": 1544, "HSE06": 1587, "PBEsol": 1521, "RPBE": 1511}, "methods'_range_as_%_of_their_mean": 5.0}, {"r²SCAN_wavenumber_cm⁻¹": 1451, "degeneracy": 1, "lies": "85% above the host's phonon bands", "shares_of_its_kinetic_energy": {"C#1": 0.72, "O#4": 0.16, "O#3": 0.11}, "moves_for_a_longest_of_1": {"C#1": "-0.41 0.04 -0.91", "O#2": "0.04 0.00 0.07", "O#3": "-0.02 -0.02 0.34", "O#4": "0.30 -0.03 0.28"}, "changes_of_bonds_with_those_moves": {"C#1–O#3": -1.13, "C#1–O#4": 1.3, "C#1–Sr#5": -0.4, "C#1–Hf#6": 0.19, "C#1–Zr#7": 0.67}, "isotopes_in_r²SCAN": [{"change": "¹³C in place of ¹²C at C#1", "wavenumber_cm⁻¹": 1411, "shift_cm⁻¹": -40.5}], "by_method_cm⁻¹": {"r²SCAN": 1451, "HSE06": 1493, "PBEsol": 1426, "RPBE": 1421}, "methods'_range_as_%_of_their_mean": 5.0}, {"r²SCAN_wavenumber_cm⁻¹": 1117, "degeneracy": 1, "lies": "42% above the host's phonon bands", "motion": "It's mostly a motion of other atoms, with under a tenth of its kinetic energy on C#1.", "shares_of_its_kinetic_energy": {"O#4": 0.36, "O#3": 0.35, "O#2": 0.28}, "moves_for_a_longest_of_1": {"C#1": "-0.01 0.03 0.10", "O#2": "-0.85 -0.02 0.29", "O#3": "0.11 0.07 -0.99", "O#4": "0.76 -0.07 0.64"}, "changes_of_bonds_with_those_moves": {"C#1–O#2": 0.84, "C#1–O#3": 1.09, "C#1–O#4": 0.95, "C#1–Zr#7": -0.11}, "by_method_cm⁻¹": {"r²SCAN": 1117, "HSE06": 1144, "PBEsol": 1090, "RPBE": 1089}, "methods'_range_as_%_of_their_mean": 5.0}, {"r²SCAN_wavenumber_cm⁻¹": 857, "degeneracy": 1, "lies": "9% above the host's phonon bands", "shares_of_its_kinetic_energy": {"C#1": 0.71, "O#4": 0.12, "O#2": 0.09, "O#3": 0.07}, "moves_for_a_longest_of_1": {"C#1": "0.07 0.99 0.07", "O#2": "0.13 -0.25 -0.11", "O#3": "-0.11 -0.24 -0.04", "O#4": "-0.05 -0.30 0.18", "O#9": "0.05 0.05 -0.01"}, "changes_of_bonds_with_those_moves": {"C#1–Sr#5": 0.93, "C#1–Hf#6": -0.45, "C#1–Zr#7": -0.44}, "isotopes_in_r²SCAN": [{"change": "¹³C in place of ¹²C at C#1", "wavenumber_cm⁻¹": 835, "shift_cm⁻¹": -22.8}]}, {"r²SCAN_wavenumber_cm⁻¹": 796, "degeneracy": 1, "lies": "2% above the host's phonon bands, but so near them that the longest longitudinal optical waves, which the cell lacks, may reach it", "motion": "It's mostly a motion of other atoms, with under a tenth of its kinetic energy on C#1.", "shares_of_its_kinetic_energy": {"O#9": 0.2, "O#4": 0.14, "O#10": 0.08, "O#8": 0.07, "O#3": 0.06, "O#2": 0.06, "C#1": 0.03}, "moves_for_a_longest_of_1": {"C#1": "0.18 -0.36 -0.26", "O#2": "0.51 0.07 0.20", "O#3": "-0.30 0.15 -0.44", "O#4": "-0.54 -0.17 0.63", "O#8": "-0.39 0.43 -0.11", "O#9": "0.69 0.72 -0.01", "O#10": "-0.17 0.49 0.38"}, "changes_of_bonds_with_those_moves": {"C#1–O#2": -0.14, "C#1–Sr#5": -0.33, "C#1–Zr#7": 0.43}, "isotopes_in_r²SCAN": [{"change": "¹³C in place of ¹²C at C#1", "wavenumber_cm⁻¹": 795, "shift_cm⁻¹": -1.2}]}], "light_atoms_in_r²SCAN": [{"atom": "C#1", "neighbours_Å": {"O#2": 1.266, "O#3": 1.284, "O#4": 1.286, "Sr#5": 2.604, "Hf#6": 2.655, "Zr#7": 2.834}, "principal_axes": [{"axis": "-0.91 -0.07 0.41", "force_constant_eV/Å²": 79.1, "own_wavenumber_cm⁻¹": 1339, "quartiles_cm⁻¹": [780, 1540, 1540]}, {"axis": "-0.41 0.02 -0.91", "force_constant_eV/Å²": 68.9, "own_wavenumber_cm⁻¹": 1249, "quartiles_cm⁻¹": [710, 1450, 1450]}, {"axis": "-0.06 1.00 0.05", "force_constant_eV/Å²": 26.1, "own_wavenumber_cm⁻¹": 768, "quartiles_cm⁻¹": [750, 860, 860]}]}], "bonds_by_method_Å": {"mean from C#1 to O#2, O#3 and O#4": {"r²SCAN": 1.279, "HSE06": 1.273, "PBEsol": 1.286, "RPBE": 1.288}}, "host_crystal": {"primitive_cell_Å": ["0.0000 5.0511 0.0000", "-0.0077 0.0000 5.0781", "5.2654 0.0000 -0.0080"], "supercell_matrices": {"96 sites": [[0, 0, 2], [1, 2, 0], [-2, 0, 1]]}}, "run_times": ["r²SCAN relaxation, force constants and local modes, in VASP, in the small cell (96 atoms): 8,874 s on 16 vCPUs (AMD EPYC).", "HSE06 relaxation and displacements, in VASP, in the small cell (96 atoms): 14,628 s on 32 vCPUs (AMD EPYC).", "PBEsol relaxation and displacements, in VASP, in the small cell (96 atoms): 1,860 s on 16 vCPUs (Intel Xeon).", "RPBE relaxation and displacements, in VASP, in the small cell (96 atoms): 1,682 s on 16 vCPUs (AMD EPYC).", "r²SCAN relaxation and displacements, in VASP, in the main cell (144 atoms): 6,637 s on 16 vCPUs (Intel Xeon).", "r²SCAN single point at another spin, in VASP, in the small cell (96 atoms): 582 s on 16 vCPUs (AMD EPYC)."]}